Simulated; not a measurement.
{"formula": "IrPd3Ga4", "space_group": "R3", "property": "plasma frequency and Fermi velocity", "method": {"name": "r²SCAN", "program": "The DFT code and BoltzTraP2 26.3.1", "known_error": "In our tests on 28 metals, its plasma frequencies missed the measured ones by 13% in the median and were mostly too high, most of all in the magnets Fe and FeSn, at 1.7 and 2.6 times the measured."}, "notes": ["BoltzTraP2 interpolated the bands from 342 irreducible k-points. The sums over the Fermi surface are at 300 K, without spin–orbit coupling. The plasma frequency is Drude's, unscreened. All electrons are taken to have one mean free path λ, which isn't calculated. Correlations that make electrons heavier are left out."], "values": {"plasma_frequency_eV": 4.14, "rms_fermi_velocity_1e5_m_per_s": 5.0, "resistivity_times_mean_free_path_1e-16_ohm_m2": 14.9, "lowest_plasma_frequency_eV": 3.7, "highest_plasma_frequency_eV": 4.91, "resistivity_times_mean_free_path_along_best_axis_1e-16_ohm_m2": 11.2, "resistivity_times_mean_free_path_along_worst_axis_1e-16_ohm_m2": 17.8}, "structure": {"cell": {"a": 6.981, "c": 8.32}, "sites": [["Ir", "3a", 0, 0, 0], ["Pd", "9b", 0.0238, 0.7678, 0.4738], ["Ga", "3a", 0, 0, 0.7007], ["Ga", "9b", 0.1058, 0.3901, 0.8995]], "relaxed_in": "r²SCAN", "starting_structure": "a guess, made by putting other elements into another crystal's structure, and relaxing or resizing it with learned potentials"}, "ground_state": {"method": "r²SCAN", "program": "dft", "energy_above_hull_meV_per_atom": 4, "magnetic_order": "none"}, "notes_on_the_results": {"notes": ["The plasma frequency is 3.70 eV in the ab plane and 4.91 along c, with a root mean square of 4.14. On their own k-mesh, these sums have 0.38 states per eV and atom at the Fermi level.", "The resistivity times λ is 17.8 × 10⁻¹⁶ Ω m² in the ab plane and 11.2 along c, with a harmonic mean of 14.9."]}, "run_times": {"this_property": ["r²SCAN single point with band energies (8 atoms, 432 k-points, bands at 112 k-points): 33 s on 4 vCPUs (AMD EPYC).", "r²SCAN single point with band energies, 2 runs (8 atoms, 432 k-points): 19 s (bands at 342 k-points) and 20 s (bands at 320 k-points) on 16 vCPUs (AMD EPYC).", "BoltzTraP2, band interpolation and Boltzmann transport, 2 runs (8 atoms, 4 bands): 4 s (112 irreducible k-points) and 6 s (342 irreducible k-points) on 4 vCPUs (Intel Xeon).", "Together these used 13 vCPU-minutes."]}}